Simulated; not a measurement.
{"formula": "Ca2NAt", "space_group": "R-3m", "property": "Bader charges", "method": {"name": "r²SCAN, with Bader's analysis of the density", "program": "our DFT code", "known_error": "In our tests on over 100 crystals, our DFT code's and VASP's mean charges of an element differed by 0.01 e in the median, and by about 0.3 e at most, in perchlorates, where our DFT code's match a calculation with all the electrons."}, "notes": ["A Bader charge is not an oxidation state: in a salt it's usually smaller, and in an alloy it also counts how the atoms share the space.", "Our own script averages the atoms' charges, and gives any maximum of the density on a bond between two like atoms of a non-metal or metalloid to those atoms.", "The values leave out spin–orbit coupling.", "The remaining notes are on the crystal's structure and ground state.", "Nearly all the compounds of At from which the hull is built are copies of like elements' compounds, so a missing competing phase is likelier than usual.", "Spin–orbit coupling, left out unless a result names it, is strong in At. In our r²SCAN tests it raised four astatides' formation energies by 0.2 eV per At atom, lowered KAtF₄'s by as much, and narrowed the astatides' gaps by up to 0.9 eV.", "The gap in r²SCAN is typically 20 to 30% too narrow, by our tests.", "With spin–orbit coupling a gap in r²SCAN is usually too narrow, so it needn't be nearer the real one than the gap without."], "structure": {"cell": {"a": 3.851, "c": 22.293}, "sites": [["Ca", "6c", 0, 0, 0.2803], ["N", "3a", 0, 0, 0], ["At", "3b", 0, 0, 0.5]], "relaxed_in": "r²SCAN", "starting_structure": "a guess, made by putting other elements into another crystal's structure, with its cell estimated from like compounds, by learned potentials and a fit to DFT's volumes"}, "values": {"mean_charges_e": {"Ca": 1.43, "N": -2.06, "At": -0.81}, "mean_basin_volumes_Å3": {"Ca": 14.1, "N": 23.8, "At": 43.4}}, "ground_state": {"method": "r²SCAN", "program": "our DFT code", "energy_above_hull_meV_per_atom": 0, "magnetic_order": "none"}, "run_times": {"this_property": ["Our DFT code, r²SCAN single point with Bader charges (4 atoms, 400 k-points): 12 s on 4 vCPUs (Intel Xeon)."]}}